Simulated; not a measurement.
{"series": "The ideal strength of zinc-blende GaAs in shear on (1 1 1) along [1 1 -2], with a guest on 1 of 8 As sites", "what_changes": "the guest", "about": "These values are gathered from the members' own records, and the series may have further members that aren't given here. A pair of members is compared in the methods that have both. The methods disagree on it if two put it in opposite orders, each by more than any stated margin, and it's otherwise too close to tell if one is within that margin. Signs are counted likewise. A percentage is null where the mean size is within the margin. Agreement between methods doesn't show that they're right.", "quantities": [{"quantity": "the peak stress, in GPa", "methods_and_checks": ["The ideal strength is the first peak of the true stress against the engineering strain, along a path that keeps the cell's periodicity and the symmetry that the load leaves. It is an upper bound for a crystal with no defects, and real ones usually fail far below it. But where a guest's first peak comes at under 65% of the strain of the pure host's, its path is followed on, and a clearly higher peak is given in its place, unless the cell keeps a strain of over 5% along the load, or a change in energy of over 0.2 eV, once it's unloaded from there. Each functional followed its own path in VASP 6.6.1 (a patched build), but any value of HSE06's is an estimate from a single point. Earlier instabilities were tested only in the pure host. Values of this sort haven't been checked against measurements."], "members": [{"member": "C", "note": "HSE06's estimate is rough, since on its coarser k-mesh the same estimate of r²SCAN's own stress is 14% off.", "r2SCAN": 6.06, "PBEsol": 4.92, "RPBE": 4.9, "HSE06": 6.26}, {"member": "N", "note": "HSE06's estimate is rough, since on its coarser k-mesh the same estimate of r²SCAN's own stress is 11% off.", "r2SCAN": 5.9, "PBEsol": 4.46, "RPBE": 4.82, "HSE06": 5.91}, {"member": "O", "note": "HSE06's estimate is rough, since on its coarser k-mesh the same estimate of r²SCAN's own stress is 7% off. The guest's cell distorts with no load, and only one of that distortion's orientations to the load was followed.", "r2SCAN": 3.95, "PBEsol": 3.29, "RPBE": 3.35, "HSE06": 3.99}, {"member": "Si", "note": "HSE06's estimate is rough, since on its coarser k-mesh the same estimate of r²SCAN's own stress is 15% off.", "r2SCAN": 6.28, "PBEsol": 4.97, "RPBE": 5.14, "HSE06": 6.67}, {"member": "P", "note": "HSE06's estimate is rough, since on its coarser k-mesh the same estimate of r²SCAN's own stress is 6% off.", "r2SCAN": 6.52, "PBEsol": 5.15, "RPBE": 5.43, "HSE06": 6.43}, {"member": "S", "note": "HSE06's estimate is rough, since on its coarser k-mesh the same estimate of r²SCAN's own stress is 14% off. The peak is far out, so a distortion that the path forbids may well set in much earlier.", "r2SCAN": 5.28, "PBEsol": 3.86, "RPBE": 4.24, "HSE06": 5.31}, {"member": "Se", "note": "HSE06's estimate is rough, since on its coarser k-mesh the same estimate of r²SCAN's own stress is 19% off. The peak is far out, so a distortion that the path forbids may well set in much earlier.", "r2SCAN": 5.51, "PBEsol": 3.9, "RPBE": 4.42, "HSE06": 5.66}, {"member": "Sb", "note": "HSE06's estimate is rough, since on its coarser k-mesh the same estimate of r²SCAN's own stress is 19% off.", "r2SCAN": 5.74, "PBEsol": 4.53, "RPBE": 4.8, "HSE06": 5.88}, {"member": "Te", "note": "HSE06's estimate is rough, since on its coarser k-mesh the same estimate of r²SCAN's own stress is 6% off. The peak is far out, so a distortion that the path forbids may well set in much earlier.", "r2SCAN": 5.41, "PBEsol": 3.78, "RPBE": 4.28, "HSE06": 5.32}, {"member": "Bi", "note": "HSE06's estimate is rough, since on its coarser k-mesh the same estimate of r²SCAN's own stress is 25% off.", "r2SCAN": 5.16, "PBEsol": 3.99, "RPBE": 4.26, "HSE06": 5.43}], "agreement": {"margin": 0.2, "all methods": {"on_each_member's_sign": {"agree": 10, "disagree": 0}, "on_each_pair's_order": {"agree": 33, "disagree": 2, "too_close_to_tell": 10}}, "PBEsol against r2SCAN": {"on_each_member's_sign": {"agree": 10, "disagree": 0}, "on_each_pair's_order": {"agree": 35, "disagree": 1, "too_close_to_tell": 9}, "mean_difference": -1.3, "mean_absolute_difference_as_percent_of_the_mean_size": 23.2, "mean_absolute_difference_in_changes_between_members_as_percent_of_their_mean_size": 38.4}, "RPBE against r2SCAN": {"on_each_member's_sign": {"agree": 10, "disagree": 0}, "on_each_pair's_order": {"agree": 36, "disagree": 0, "too_close_to_tell": 9}, "mean_difference": -1.02, "mean_absolute_difference_as_percent_of_the_mean_size": 18.2, "mean_absolute_difference_in_changes_between_members_as_percent_of_their_mean_size": 21.4}, "HSE06 against r2SCAN": {"on_each_member's_sign": {"agree": 10, "disagree": 0}, "on_each_pair's_order": {"agree": 37, "disagree": 1, "too_close_to_tell": 7}, "mean_difference": 0.105, "mean_absolute_difference_as_percent_of_the_mean_size": 2.5, "mean_absolute_difference_in_changes_between_members_as_percent_of_their_mean_size": 22.6}}}, {"quantity": "the peak stress's change from the pure host's, in per cent", "methods_and_checks": ["The ideal strength is the first peak of the true stress against the engineering strain, along a path that keeps the cell's periodicity and the symmetry that the load leaves. It is an upper bound for a crystal with no defects, and real ones usually fail far below it. But where a guest's first peak comes at under 65% of the strain of the pure host's, its path is followed on, and a clearly higher peak is given in its place, unless the cell keeps a strain of over 5% along the load, or a change in energy of over 0.2 eV, once it's unloaded from there. Each functional followed its own path in VASP 6.6.1 (a patched build), but any value of HSE06's is an estimate from a single point. Earlier instabilities were tested only in the pure host. Values of this sort haven't been checked against measurements."], "members": [{"member": "C", "note": "HSE06's estimate is rough, since on its coarser k-mesh the same estimate of r²SCAN's own stress is 14% off.", "r2SCAN": -4.7, "PBEsol": -2.4, "RPBE": -7.5}, {"member": "N", "note": "HSE06's estimate is rough, since on its coarser k-mesh the same estimate of r²SCAN's own stress is 11% off.", "r2SCAN": -7.2, "PBEsol": -11.5, "RPBE": -9.1}, {"member": "O", "note": "HSE06's estimate is rough, since on its coarser k-mesh the same estimate of r²SCAN's own stress is 7% off. The guest's cell distorts with no load, and only one of that distortion's orientations to the load was followed.", "r2SCAN": -37.8, "PBEsol": -34.8, "RPBE": -36.8}, {"member": "Si", "note": "HSE06's estimate is rough, since on its coarser k-mesh the same estimate of r²SCAN's own stress is 15% off.", "r2SCAN": -1.2, "PBEsol": -1.4, "RPBE": -3.0}, {"member": "P", "note": "HSE06's estimate is rough, since on its coarser k-mesh the same estimate of r²SCAN's own stress is 6% off.", "r2SCAN": 2.5, "PBEsol": 2.1, "RPBE": 2.4}, {"member": "S", "note": "HSE06's estimate is rough, since on its coarser k-mesh the same estimate of r²SCAN's own stress is 14% off. The peak is far out, so a distortion that the path forbids may well set in much earlier.", "r2SCAN": -16.9, "PBEsol": -23.4, "RPBE": -20.1}, {"member": "Se", "note": "HSE06's estimate is rough, since on its coarser k-mesh the same estimate of r²SCAN's own stress is 19% off. The peak is far out, so a distortion that the path forbids may well set in much earlier.", "r2SCAN": -13.2, "PBEsol": -22.7, "RPBE": -16.7}, {"member": "Sb", "note": "HSE06's estimate is rough, since on its coarser k-mesh the same estimate of r²SCAN's own stress is 19% off.", "r2SCAN": -9.7, "PBEsol": -10.3, "RPBE": -9.4}, {"member": "Te", "note": "HSE06's estimate is rough, since on its coarser k-mesh the same estimate of r²SCAN's own stress is 6% off. The peak is far out, so a distortion that the path forbids may well set in much earlier.", "r2SCAN": -14.9, "PBEsol": -25.0, "RPBE": -19.3}, {"member": "Bi", "note": "HSE06's estimate is rough, since on its coarser k-mesh the same estimate of r²SCAN's own stress is 25% off.", "r2SCAN": -18.7, "PBEsol": -20.9, "RPBE": -19.6}], "agreement": {"margin": 2.0, "all methods": {"on_each_member's_sign": {"agree": 9, "disagree": 0, "too_close_to_tell": 1}, "on_each_pair's_order": {"agree": 35, "disagree": 1, "too_close_to_tell": 9}}, "PBEsol against r2SCAN": {"on_each_member's_sign": {"agree": 9, "disagree": 0, "too_close_to_tell": 1}, "on_each_pair's_order": {"agree": 37, "disagree": 1, "too_close_to_tell": 7}, "mean_difference": -2.85, "mean_absolute_difference_as_percent_of_the_mean_size": 30.8, "mean_absolute_difference_in_changes_between_members_as_percent_of_their_mean_size": 42.8}, "RPBE against r2SCAN": {"on_each_member's_sign": {"agree": 9, "disagree": 0, "too_close_to_tell": 1}, "on_each_pair's_order": {"agree": 38, "disagree": 0, "too_close_to_tell": 7}, "mean_difference": -1.73, "mean_absolute_difference_as_percent_of_the_mean_size": 15.7, "mean_absolute_difference_in_changes_between_members_as_percent_of_their_mean_size": 16.8}}}]}